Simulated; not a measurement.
{"material": "R-3m RbDyO₂(0001) on R-3 Te₄O₉(0001)", "family": "junctions of semiconductors and insulators", "design": {"substrate": "Te4O9", "film": "RbDyO2", "fit": 1}, "method": "One abrupt interface between two stoichiometric slabs in vacuum, at 0 K, with the film strained to the substrate. Indices are on the axes of each space group's standard setting. Each crystal was relaxed beforehand in r²SCAN+rVV10 in VASP. The learned potential PET-MAD ranked its faces and endings, and with D3 chose the arrangement, and but for magnetic metals and some other magnets set the film's thinning and inner displacements and each slab's far face, which DFT holds as they are. r²SCAN+rVV10 in our DFT code (PAW, 480 eV, dipole correction) relaxed up to 6 Å on each side of the interface, and the same atoms of each slab alone, for up to three pairs of endings. The values are those of the pair with the highest work of separation less the cost of its two cuts, which is the potential's less what the bare slabs gain in DFT. Band edges are those of the unstrained bulk crystals in HSE06, plus any spin–orbit shift from r²SCAN in VASP, lined up by the atoms' potentials in each slab's middle, and followed to the interface along any field there.", "check_against_measurements": {"summary": "The valence offsets were compared with published measurements on 103 pairs, whatever face was measured, and the conduction offsets on 40, many of them derived from measured gaps. They were 0.91 and 0.93 eV off (root mean square). Half of the valence offsets were within 0.38 eV, but 19 missed by over 1 eV, and the worst by 3.9 eV. Sorted afterwards, those with a face that is said to be made neutral by a partly filled plane, or with a warning of a field, did no better than predicting no change, and those with a gap of over 6 eV were about 1.2 eV off. The work and the dipole are unchecked. About a fifth of the library was added after this comparison: most of its magnets, ordered alloys and semimetals, every crystal of over 24 atoms, and those with Pr, Nd or a noble gas.", "properties": {"valence offset": {"bar": "missed, with a mean error in a change of 0.92 eV, against a bar of 0.35 and 1.76 for predicting no change", "least_change_taken_as_resolved": "0.95 eV"}, "conduction offset": {"bar": "missed, with a mean error in a change of 0.70 eV, against a bar of 0.35 and 1.42 for predicting no change", "least_change_taken_as_resolved": "0.95 eV"}}}, "known_limit": "Where our DFT code holds a lanthanide's 4f shell in the core, it uses pslibrary's PAW files with an added f projector. That projector was set by agreement with VASP, so a repeat in VASP isn't wholly independent.", "warnings": ["The 4f electrons of Dy are held in the core, as for a trivalent atom, by pslibrary's PAW files with an added f projector that was set by agreement with VASP.", "Only those faces of Te₄O₉ that have small cells were tried, so it may have one of lower energy.", "Nothing tests how far the two crystals would react in time, or whether this interface could be grown. Other faces, endings or oxygen contents can give very different values."], "caution": "Some of these results are doubtful; see the notes after them.", "substrate": {"formula": "Te4O9", "space_group": "R-3", "lattice_lengths_A": [9.298, 9.298, 14.438], "face": "(0001)", "cells_in_the_ending": 1, "outer_planes_before_relaxing": "Te₃O₃, O₆ at 0.5 Å, Te at 1.1 Å, Te at 1.6 Å", "on_the_relaxed_bare_face": "each element's outermost atom lies at a depth of 0.0 Å for O and 0.3 Å for Te", "hse06_gap_eV": 3.62, "r2scan_rvv10_gap_without_spin_orbit_coupling_eV": 2.86, "spin_orbit_coupling_included": true, "bare_ionisation_energy_eV": 7.42, "bare_electron_affinity_eV": 3.8}, "film": {"formula": "RbDyO2", "space_group": "R-3m", "lattice_lengths_A": [3.466, 3.466, 19.428], "face": "(0001)", "cells_in_the_ending": 2, "outer_planes_before_relaxing": "Rb, O₂ at 2.1 Å", "on_the_relaxed_bare_face": "each element's outermost atom lies at a depth of 0.0 Å for Rb, 1.8 Å for O and 2.9 Å for Dy", "note": "The lattice lengths are the unstrained crystal's, and the bare levels the strained film's.", "hse06_gap_eV": 5.04, "r2scan_rvv10_gap_without_spin_orbit_coupling_eV": 4.04, "spin_orbit_coupling_included": true, "bare_ionisation_energy_eV": 2.25, "bare_electron_affinity_eV": -2.79}, "fit": "14 cells of RbDyO₂(0001) on 2 of Te₄O₉(0001), with [5-1-40] along [11-20], in 149.7 Å² and 376 atoms; the film is strained by +1.4% and +1.4% in the plane and −0.8% along its normal", "values": {"valence_offset_eV": 1.97, "conduction_offset_eV": 3.38, "work_of_separation_J_per_m2": 0.54, "shortest_distance_across_A": 2.75, "interface_dipole_eV": -3.21, "alignment": "staggered (type II), with the lower conduction edge in Te₄O₉ and the higher valence edge in RbDyO₂"}, "standard_errors": {}, "definitions": {"valence_offset_eV": "The film's valence edge less the substrate's.", "conduction_offset_eV": "The film's conduction edge less the substrate's.", "work_of_separation_J_per_m2": "The energy to part the interface into two relaxed slabs, with the film still strained.", "shortest_distance_across_A": "The shortest distance between an atom of the substrate and one of the film.", "interface_dipole_eV": "How far joining raises the film's levels against the substrate's, from where a common vacuum level puts them."}, "search": ["the learned potential PET-MAD, with D3's dispersion, relaxed 32 placings, and has a work of separation of 0.71 J/m² for this one", "Te₄O₉ ends, before relaxing and in one cell of its face, in Te₃O₃, O₆ at 0.5 Å, Te at 1.1 Å, Te at 1.6 Å", "RbDyO₂(0001) is made neutral by a partly filled outer plane, and ends, before relaxing and in 2 cells of its face, in Rb, O₂ at 2.1 Å", "the potential has no spin, and was given Y in place of Dy"], "other_endings": [], "bonding": "shortest distance across 2.75 Å (Rb–O, the film's atom first); contacts within 1.17 times their covalent radii and 0.7 Å of both atoms' shortest: Rb–O 12.0 per nm² at 2.75–3.30 Å, Rb–Te 2.0 per nm² at 3.45–3.72 Å", "structure": {"cell_A": [[9.298, 0.0, 0.0], [0.0, 16.105, 0.0], [0.0, 0.0, 51.84]], "symbols": "O O O Te Te Te O O O O O O Te Te O O O O O O Te Te Te O O O O O O Te Te Te O O O O O O Te Te O O O O O O Te Te Te O O O O O O Te Te Te O O O O O O Te Te O O O O O O Te Te Te O O O O O O Te Te Te O O O O O O Te Te O O O O O O Te Te Te O O O O O O Te Te Te O O O O O O Te Te O O O O O O Te Te Te O O O O O O Te Te Te O O O O O O Te Te O O O O O O Te Te Te O O O O O O Te Te Te O O O O O O Te Te O O O O O O Te Te Te O O O O O O Te Te Te O O O O O O Te Te O O O O O O Te Te Te O O O Rb O O Dy Dy O O Rb Rb O O Dy Dy O O Rb Rb O O Dy Dy O O Rb Rb O O Dy Dy O O Rb Rb O O Dy Dy O O Rb Rb O O Dy Dy O O Rb Rb O O Dy Dy O O Rb Rb O O Dy Dy O O Rb Rb O O Dy Dy O O Rb Rb O O Dy Dy O O Rb Rb O O Dy Dy O O Rb Rb O O Dy Dy O O Rb Rb O O Dy Dy O O Rb Rb O O Dy Dy O O Rb Rb O O Dy Dy O O Rb Rb O O Dy Dy O O Rb Rb O O Dy Dy O O Rb Rb O O Dy Dy O O Rb Rb O O Dy Dy O O Rb Rb O O Dy Dy O O Rb Rb O O Dy Dy O O Rb", "substrate_atoms": 208, "positions_from_the_learned_potential_A": [[1.53, 0.21, 6.6], [4.07, 6.62, 6.6], [8.35, 1.22, 6.61], [7.19, 2.8, 6.88], [3.48, 0.42, 6.88], [3.28, 4.83, 6.88], [1.52, 5.61, 7.01], [8.75, 3.93, 7.01], [8.32, 6.56, 7.01], [2.5, 2.9, 7.39], [5.91, 4.44, 7.39], [5.54, 0.71, 7.39], [4.65, 8.06, 7.72], [0.0, 5.37, 8.22], [7.01, 2.43, 8.74], [3.24, 0.77, 8.74], [3.69, 4.86, 8.74], [3.14, 7.74, 8.93], [0.48, 1.47, 8.93], [5.68, 6.9, 8.93], [2.09, 2.48, 9.21], [5.75, 5.01, 9.21], [6.11, 0.57, 9.21], [7.77, 5.22, 9.35], [0.64, 6.77, 9.35], [0.9, 4.12, 9.35], [6.18, 2.83, 11.49], [4.01, 1.29, 11.49], [3.76, 3.94, 11.49], [2.55, 5.54, 11.66], [8.17, 3.08, 11.66], [7.88, 7.49, 11.66], [1.52, 0.26, 11.87], [4.11, 6.61, 11.87], [8.32, 1.18, 11.87], [7.03, 5.6, 12.16], [1.34, 7.22, 12.16], [0.93, 3.29, 12.16], [4.65, 2.68, 12.61], [4.65, 8.05, 13.05], [2.27, 5.13, 13.49], [7.96, 3.52, 13.49], [8.37, 7.45, 13.49], [3.13, 2.43, 13.79], [5.18, 4.13, 13.79], [5.63, 1.5, 13.79], [6.75, 5.2, 14.0], [1.12, 7.66, 14.0], [1.42, 3.25, 14.0], [3.12, 7.91, 14.16], [0.64, 1.4, 14.16], [5.54, 6.8, 14.16], [1.53, 5.51, 16.31], [8.66, 3.97, 16.31], [8.41, 6.62, 16.31], [2.55, 0.17, 16.47], [3.53, 5.76, 16.47], [7.88, 2.12, 16.47], [6.17, 2.94, 16.68], [4.11, 1.24, 16.68], [3.67, 3.87, 16.68], [7.03, 0.24, 16.98], [1.34, 1.85, 16.98], [5.58, 5.97, 16.98], [9.3, 5.37, 17.42], [4.65, 2.68, 17.86], [6.92, 7.82, 18.31], [3.31, 6.21, 18.31], [8.37, 2.08, 18.31], [7.78, 5.11, 18.61], [0.54, 6.81, 18.61], [0.98, 4.18, 18.61], [2.1, 7.88, 18.81], [1.12, 2.29, 18.81], [6.07, 5.93, 18.81], [3.12, 2.54, 18.98], [5.29, 4.08, 18.98], [5.54, 1.43, 18.98], [1.55, 0.14, 21.18], [3.97, 6.62, 21.16], [8.41, 1.27, 21.18], [7.21, 2.9, 21.12], [3.54, 0.35, 21.16], [3.16, 4.78, 21.13], [1.53, 5.69, 21.54], [8.8, 3.91, 21.51], [8.24, 6.53, 21.54], [2.19, 2.95, 21.65], [6.08, 4.67, 21.63], [5.63, 0.46, 21.64], [4.63, 8.02, 22.29], [9.29, 5.36, 22.71], [6.69, 2.54, 22.97], [3.49, 1.02, 22.97], [3.76, 4.52, 22.95], [3.1, 7.88, 23.58], [0.67, 1.4, 23.6], [5.5, 6.75, 23.57], [2.18, 2.65, 23.52], [5.81, 4.83, 23.49], [5.94, 0.61, 23.49], [7.76, 5.12, 23.88], [0.53, 6.81, 23.88], [0.96, 4.18, 23.88], [6.18, 8.26, 6.6], [8.72, 14.68, 6.6], [3.71, 9.28, 6.61], [2.54, 10.86, 6.88], [8.13, 8.48, 6.88], [7.93, 12.88, 6.88], [6.17, 13.66, 7.01], [4.1, 11.98, 7.01], [3.67, 14.62, 7.01], [7.15, 10.95, 7.39], [1.26, 12.5, 7.39], [0.89, 8.77, 7.39], [0.0, 0.0, 7.72], [4.65, 13.42, 8.22], [2.36, 10.48, 8.74], [7.89, 8.82, 8.74], [8.34, 12.92, 8.74], [7.79, 15.79, 8.93], [5.13, 9.52, 8.93], [1.03, 14.96, 8.93], [6.74, 10.54, 9.21], [1.11, 13.06, 9.21], [1.46, 8.62, 9.21], [3.12, 13.27, 9.35], [5.28, 14.83, 9.35], [5.55, 12.17, 9.35], [1.53, 10.88, 11.49], [8.66, 9.34, 11.49], [8.41, 11.99, 11.49], [7.19, 13.59, 11.66], [3.53, 11.13, 11.66], [3.23, 15.54, 11.66], [6.17, 8.31, 11.87], [8.76, 14.66, 11.87], [3.67, 9.24, 11.87], [2.38, 13.66, 12.16], [5.99, 15.27, 12.16], [5.58, 11.34, 12.16], [9.3, 10.74, 12.61], [9.3, 16.1, 13.05], [6.92, 13.18, 13.49], [3.31, 11.57, 13.49], [3.72, 15.5, 13.49], [7.78, 10.48, 13.79], [0.54, 12.18, 13.79], [0.98, 9.55, 13.79], [2.1, 13.25, 14.0], [5.77, 15.71, 14.0], [6.07, 11.3, 14.0], [7.77, 15.96, 14.16], [5.29, 9.45, 14.16], [0.89, 14.85, 14.16], [6.18, 13.57, 16.31], [4.01, 12.02, 16.31], [3.76, 14.67, 16.31], [7.19, 8.22, 16.47], [8.17, 13.81, 16.47], [3.23, 10.17, 16.47], [1.52, 10.99, 16.68], [8.76, 9.29, 16.68], [8.32, 11.92, 16.68], [2.38, 8.29, 16.98], [5.99, 9.9, 16.98], [0.93, 14.02, 16.98], [4.65, 13.42, 17.42], [9.3, 10.74, 17.86], [2.27, 15.87, 18.31], [7.96, 14.26, 18.31], [3.72, 10.14, 18.31], [3.13, 13.16, 18.61], [5.18, 14.86, 18.61], [5.63, 12.24, 18.61], [6.75, 15.93, 18.81], [5.77, 10.34, 18.81], [1.42, 13.99, 18.81], [7.77, 10.59, 18.98], [0.64, 12.13, 18.98], [0.89, 9.48, 18.98], [6.17, 8.2, 21.18], [8.63, 14.71, 21.2], [3.73, 9.3, 21.19], [2.54, 10.92, 21.19], [8.17, 8.4, 21.18], [7.83, 12.86, 21.2], [6.16, 13.72, 21.56], [4.13, 11.91, 21.56], [3.59, 14.58, 21.57], [6.85, 10.98, 21.68], [1.45, 12.71, 21.71], [0.96, 8.51, 21.68], [0.0, 0.02, 22.32], [4.63, 13.4, 22.73], [2.07, 10.54, 23.03], [8.08, 9.0, 23.03], [8.41, 12.63, 23.03], [7.75, 16.02, 23.58], [5.25, 9.45, 23.56], [0.93, 14.86, 23.58], [6.79, 10.61, 23.52], [1.16, 12.95, 23.56], [1.31, 8.62, 23.54], [3.12, 13.2, 23.93], [5.18, 14.88, 23.85], [5.6, 12.21, 23.91], [3.15, 0.27, 45.24], [4.35, 1.67, 43.31], [3.78, 14.42, 43.41], [1.72, 14.73, 42.33], [2.41, 2.1, 42.19], [3.04, 0.15, 41.09], [9.06, 15.16, 41.14], [3.73, 14.36, 39.04], [4.39, 1.71, 39.04], [5.06, 15.9, 36.96], [1.74, 14.75, 36.96], [3.73, 3.63, 35.83], [3.06, 0.18, 35.83], [1.07, 0.56, 34.7], [4.39, 1.71, 34.7], [1.74, 14.75, 32.61], [5.06, 15.9, 32.61], [3.08, 0.16, 30.64], [2.41, 12.81, 30.64], [4.4, 1.71, 29.34], [1.06, 0.57, 29.45], [1.77, 14.76, 28.4], [2.37, 2.01, 28.34], [2.74, 0.09, 26.31], [5.81, 14.08, 45.24], [7.01, 15.47, 43.31], [6.43, 12.12, 43.41], [4.38, 12.43, 42.33], [5.06, 15.91, 42.19], [5.7, 13.95, 41.09], [2.42, 12.86, 41.14], [6.39, 12.06, 39.04], [7.05, 15.51, 39.04], [7.71, 13.6, 36.96], [4.39, 12.45, 36.96], [6.38, 1.33, 35.83], [5.72, 13.98, 35.83], [3.73, 14.36, 34.7], [7.05, 15.51, 34.7], [4.39, 12.45, 32.61], [7.71, 13.6, 32.61], [5.73, 13.97, 30.64], [5.05, 10.52, 30.63], [7.07, 15.53, 29.41], [3.73, 14.36, 29.45], [4.43, 12.45, 28.36], [5.04, 15.84, 28.31], [5.92, 14.08, 26.41], [0.5, 2.58, 45.24], [1.7, 3.97, 43.31], [1.12, 0.61, 43.41], [8.36, 0.93, 42.33], [9.05, 4.4, 42.19], [0.38, 2.45, 41.09], [6.41, 1.35, 41.14], [1.07, 0.56, 39.04], [1.74, 4.01, 39.04], [2.4, 2.09, 36.96], [8.38, 0.94, 36.96], [1.07, 5.93, 35.83], [0.41, 2.48, 35.83], [7.71, 2.86, 34.7], [1.74, 4.01, 34.7], [8.38, 0.94, 32.61], [2.4, 2.09, 32.61], [0.42, 2.49, 30.64], [9.03, 15.11, 30.63], [1.74, 4.0, 29.3], [7.69, 2.87, 29.46], [8.37, 0.96, 28.41], [8.98, 4.4, 28.37], [8.48, 2.45, 26.15], [4.48, 7.18, 45.24], [5.68, 8.57, 43.31], [5.1, 5.22, 43.41], [3.05, 5.53, 42.33], [3.73, 9.0, 42.19], [4.37, 7.05, 41.09], [1.09, 5.95, 41.14], [5.06, 5.16, 39.04], [5.72, 8.61, 39.04], [6.39, 6.69, 36.96], [3.06, 5.54, 36.96], [5.06, 10.53, 35.83], [4.39, 7.08, 35.83], [2.4, 7.46, 34.7], [5.72, 8.61, 34.7], [3.06, 5.54, 32.61], [6.39, 6.7, 32.61], [4.39, 7.1, 30.62], [3.71, 3.61, 30.57], [5.72, 8.61, 29.36], [2.38, 7.45, 29.42], [3.06, 5.58, 28.39], [3.72, 9.0, 28.32], [4.07, 6.86, 26.29], [7.14, 4.88, 45.24], [8.34, 6.27, 43.31], [7.76, 2.91, 43.41], [5.71, 3.23, 42.33], [6.39, 6.7, 42.19], [7.02, 4.75, 41.09], [3.75, 3.65, 41.14], [7.71, 2.86, 39.04], [8.38, 6.31, 39.04], [9.04, 4.39, 36.96], [5.72, 3.24, 36.96], [7.71, 8.23, 35.83], [7.05, 4.78, 35.83], [5.06, 5.16, 34.7], [8.38, 6.31, 34.7], [5.72, 3.24, 32.61], [9.04, 4.39, 32.61], [7.03, 4.78, 30.68], [6.37, 1.28, 30.63], [8.37, 6.28, 29.51], [5.05, 5.13, 29.39], [5.76, 3.23, 28.41], [6.37, 6.7, 28.35], [8.26, 6.78, 26.29], [1.83, 9.48, 45.24], [3.03, 10.87, 43.31], [2.45, 7.52, 43.41], [0.39, 7.83, 42.33], [1.08, 11.3, 42.19], [1.71, 9.35, 41.09], [7.73, 8.25, 41.14], [2.4, 7.46, 39.04], [3.06, 10.91, 39.04], [3.73, 9.0, 36.96], [0.41, 7.84, 36.96], [2.4, 12.83, 35.83], [1.74, 9.38, 35.83], [9.04, 9.76, 34.7], [3.06, 10.91, 34.7], [0.41, 7.85, 32.61], [3.73, 9.0, 32.61], [1.75, 9.38, 30.65], [1.06, 5.91, 30.63], [3.06, 10.89, 29.47], [9.05, 9.72, 29.44], [0.36, 7.81, 28.44], [1.09, 11.28, 28.36], [3.55, 11.01, 26.19], [8.47, 11.78, 45.24], [0.37, 13.17, 43.31], [9.09, 9.82, 43.41], [7.03, 10.13, 42.33], [7.72, 13.6, 42.19], [8.35, 11.65, 41.09], [5.08, 10.56, 41.14], [9.04, 9.76, 39.04], [0.41, 13.21, 39.04], [1.07, 11.3, 36.96], [7.05, 10.15, 36.96], [9.04, 15.13, 35.83], [8.38, 11.68, 35.83], [6.38, 12.06, 34.7], [0.41, 13.21, 34.7], [7.05, 10.15, 32.61], [1.07, 11.3, 32.61], [8.4, 11.67, 30.65], [7.7, 8.23, 30.65], [0.44, 13.23, 29.41], [6.39, 12.04, 29.48], [7.1, 10.18, 28.38], [7.71, 13.53, 28.37], [8.53, 11.59, 26.51]], "relaxed_positions_A": [[1.53, 0.21, 6.6], [4.07, 6.62, 6.6], [8.35, 1.22, 6.61], [7.19, 2.8, 6.88], [3.48, 0.42, 6.88], [3.28, 4.83, 6.88], [1.52, 5.61, 7.01], [8.75, 3.93, 7.01], [8.32, 6.56, 7.01], [2.5, 2.9, 7.39], [5.91, 4.44, 7.39], [5.54, 0.71, 7.39], [4.65, 8.06, 7.72], [0.0, 5.37, 8.22], [7.01, 2.43, 8.74], [3.24, 0.77, 8.74], [3.69, 4.86, 8.74], [3.14, 7.74, 8.93], [0.48, 1.47, 8.93], [5.68, 6.9, 8.93], [2.09, 2.48, 9.21], [5.75, 5.01, 9.21], [6.11, 0.57, 9.21], [7.77, 5.22, 9.35], [0.64, 6.77, 9.35], [0.9, 4.12, 9.35], [6.18, 2.83, 11.49], [4.01, 1.29, 11.49], [3.76, 3.94, 11.49], [2.55, 5.54, 11.66], [8.17, 3.08, 11.66], [7.88, 7.49, 11.66], [1.52, 0.26, 11.87], [4.11, 6.61, 11.87], [8.32, 1.18, 11.87], [7.03, 5.6, 12.16], [1.34, 7.22, 12.16], [0.93, 3.29, 12.16], [4.65, 2.68, 12.61], [4.65, 8.05, 13.05], [2.27, 5.13, 13.49], [7.96, 3.52, 13.49], [8.37, 7.45, 13.49], [3.13, 2.43, 13.79], [5.18, 4.13, 13.79], [5.63, 1.5, 13.79], [6.75, 5.2, 14.0], [1.12, 7.66, 14.0], [1.42, 3.25, 14.0], [3.12, 7.91, 14.16], [0.64, 1.4, 14.16], [5.54, 6.8, 14.16], [1.53, 5.51, 16.31], [8.66, 3.97, 16.31], [8.41, 6.62, 16.31], [2.55, 0.17, 16.47], [3.53, 5.76, 16.47], [7.88, 2.12, 16.47], [6.17, 2.94, 16.68], [4.11, 1.24, 16.68], [3.67, 3.87, 16.68], [7.03, 0.24, 16.98], [1.34, 1.85, 16.98], [5.58, 5.97, 16.98], [9.3, 5.37, 17.42], [4.65, 2.68, 17.86], [6.92, 7.82, 18.31], [3.31, 6.21, 18.31], [8.37, 2.08, 18.31], [7.78, 5.11, 18.61], [0.54, 6.81, 18.61], [0.98, 4.18, 18.61], [2.1, 7.88, 18.81], [1.12, 2.29, 18.81], [6.07, 5.93, 18.81], [3.12, 2.54, 18.98], [5.29, 4.08, 18.98], [5.54, 1.43, 18.98], [1.59, 0.14, 21.2], [3.89, 6.65, 21.04], [8.5, 1.29, 21.17], [7.27, 2.91, 21.28], [3.56, 0.44, 21.29], [3.18, 4.87, 21.25], [1.5, 5.72, 21.65], [8.85, 3.93, 21.57], [8.19, 6.5, 21.65], [2.26, 2.9, 21.75], [6.08, 4.52, 21.86], [5.65, 0.63, 21.74], [4.63, 8.03, 22.33], [9.28, 5.37, 22.81], [7.02, 2.41, 23.1], [3.44, 0.94, 23.12], [3.73, 4.64, 23.08], [2.9, 8.04, 23.77], [0.65, 1.45, 23.58], [5.66, 6.52, 24.04], [2.2, 2.65, 23.6], [5.83, 4.72, 23.76], [6.09, 0.63, 23.58], [7.83, 4.96, 23.98], [0.44, 6.83, 23.95], [0.99, 4.18, 23.92], [6.18, 8.26, 6.6], [8.72, 14.68, 6.6], [3.71, 9.28, 6.61], [2.54, 10.86, 6.88], [8.13, 8.48, 6.88], [7.93, 12.88, 6.88], [6.17, 13.66, 7.01], [4.1, 11.98, 7.01], [3.67, 14.62, 7.01], [7.15, 10.95, 7.39], [1.26, 12.5, 7.39], [0.89, 8.77, 7.39], [0.0, 0.0, 7.72], [4.65, 13.42, 8.22], [2.36, 10.48, 8.74], [7.89, 8.82, 8.74], [8.34, 12.92, 8.74], [7.79, 15.79, 8.93], [5.13, 9.52, 8.93], [1.03, 14.96, 8.93], [6.74, 10.54, 9.21], [1.11, 13.06, 9.21], [1.46, 8.62, 9.21], [3.12, 13.27, 9.35], [5.28, 14.83, 9.35], [5.55, 12.17, 9.35], [1.53, 10.88, 11.49], [8.66, 9.34, 11.49], [8.41, 11.99, 11.49], [7.19, 13.59, 11.66], [3.53, 11.13, 11.66], [3.23, 15.54, 11.66], [6.17, 8.31, 11.87], [8.76, 14.66, 11.87], [3.67, 9.24, 11.87], [2.38, 13.66, 12.16], [5.99, 15.27, 12.16], [5.58, 11.34, 12.16], [9.3, 10.74, 12.61], [9.3, 16.1, 13.05], [6.92, 13.18, 13.49], [3.31, 11.57, 13.49], [3.72, 15.5, 13.49], [7.78, 10.48, 13.79], [0.54, 12.18, 13.79], [0.98, 9.55, 13.79], [2.1, 13.25, 14.0], [5.77, 15.71, 14.0], [6.07, 11.3, 14.0], [7.77, 15.96, 14.16], [5.29, 9.45, 14.16], [0.89, 14.85, 14.16], [6.18, 13.57, 16.31], [4.01, 12.02, 16.31], [3.76, 14.67, 16.31], [7.19, 8.22, 16.47], [8.17, 13.81, 16.47], [3.23, 10.17, 16.47], [1.52, 10.99, 16.68], [8.76, 9.29, 16.68], [8.32, 11.92, 16.68], [2.38, 8.29, 16.98], [5.99, 9.9, 16.98], [0.93, 14.02, 16.98], [4.65, 13.42, 17.42], [9.3, 10.74, 17.86], [2.27, 15.87, 18.31], [7.96, 14.26, 18.31], [3.72, 10.14, 18.31], [3.13, 13.16, 18.61], [5.18, 14.86, 18.61], [5.63, 12.24, 18.61], [6.75, 15.93, 18.81], [5.77, 10.34, 18.81], [1.42, 13.99, 18.81], [7.77, 10.59, 18.98], [0.64, 12.13, 18.98], [0.89, 9.48, 18.98], [6.16, 8.19, 21.02], [8.7, 14.77, 21.21], [3.74, 9.36, 21.21], [2.57, 10.93, 21.32], [8.09, 8.37, 21.23], [7.91, 12.91, 21.28], [6.21, 13.77, 21.52], [4.17, 11.97, 21.6], [3.7, 14.64, 21.51], [6.99, 11.08, 21.74], [1.47, 12.77, 21.74], [0.88, 8.63, 21.82], [0.05, 0.06, 22.33], [4.7, 13.47, 22.7], [2.08, 10.65, 23.15], [7.84, 8.92, 23.05], [8.47, 12.79, 23.11], [7.82, 15.91, 23.53], [5.21, 9.7, 23.66], [1.0, 14.96, 23.55], [6.79, 10.65, 23.58], [1.22, 13.05, 23.58], [1.18, 8.68, 23.68], [3.2, 13.3, 23.89], [5.26, 14.94, 23.79], [5.68, 12.35, 23.87], [3.11, 0.19, 45.08], [4.31, 1.58, 43.15], [3.73, 14.33, 43.26], [1.67, 14.64, 42.17], [2.36, 2.01, 42.04], [2.99, 0.06, 40.93], [9.01, 15.07, 40.98], [3.68, 14.28, 38.89], [4.34, 1.62, 38.89], [5.01, 15.81, 36.8], [1.69, 14.66, 36.8], [3.68, 3.54, 35.67], [3.02, 0.09, 35.67], [1.02, 0.47, 34.54], [4.34, 1.62, 34.54], [1.69, 14.66, 32.46], [5.01, 15.81, 32.46], [3.03, 0.09, 30.39], [2.36, 12.73, 30.42], [4.35, 1.61, 29.14], [1.01, 0.48, 29.23], [1.71, 14.67, 28.22], [2.33, 1.94, 28.13], [2.75, -0.07, 26.07], [5.76, 13.99, 45.08], [6.96, 15.38, 43.15], [6.38, 12.03, 43.26], [4.33, 12.34, 42.17], [5.01, 15.82, 42.04], [5.65, 13.87, 40.93], [2.37, 12.77, 40.98], [6.34, 11.98, 38.89], [7.0, 15.43, 38.89], [7.67, 13.51, 36.8], [4.34, 12.36, 36.8], [6.34, 1.24, 35.67], [5.67, 13.89, 35.67], [3.68, 14.28, 34.54], [7.0, 15.43, 34.54], [4.34, 12.36, 32.46], [7.67, 13.51, 32.46], [5.69, 13.89, 30.4], [5.02, 10.43, 30.39], [7.01, 15.44, 29.21], [3.68, 14.26, 29.27], [4.37, 12.35, 28.18], [4.98, 15.75, 28.14], [5.79, 13.91, 26.29], [0.45, 2.49, 45.08], [1.65, 3.88, 43.15], [1.07, 0.53, 43.26], [8.31, 0.84, 42.17], [9.0, 4.31, 42.04], [0.34, 2.36, 40.93], [6.36, 1.26, 40.98], [1.02, 0.47, 38.89], [1.69, 3.92, 38.89], [2.35, 2.01, 36.8], [8.33, 0.86, 36.8], [1.02, 5.84, 35.67], [0.36, 2.39, 35.67], [7.66, 2.77, 34.54], [1.69, 3.92, 34.54], [8.33, 0.86, 32.46], [2.35, 2.01, 32.46], [0.38, 2.39, 30.42], [8.98, 15.04, 30.4], [1.7, 3.91, 29.14], [7.65, 2.77, 29.31], [8.32, 0.9, 28.23], [8.96, 4.28, 28.23], [8.49, 2.73, 26.0], [4.43, 7.09, 45.08], [5.64, 8.48, 43.15], [5.06, 5.13, 43.26], [3.0, 5.44, 42.17], [3.69, 8.92, 42.04], [4.32, 6.96, 40.93], [1.04, 5.87, 40.98], [5.01, 5.07, 38.89], [5.67, 8.52, 38.89], [6.34, 6.61, 36.8], [3.02, 5.46, 36.8], [5.01, 10.44, 35.67], [4.34, 6.99, 35.67], [2.35, 7.37, 34.54], [5.67, 8.52, 34.54], [3.02, 5.46, 32.46], [6.34, 6.61, 32.46], [4.35, 7.02, 30.38], [3.68, 3.51, 30.35], [5.67, 8.54, 29.18], [2.32, 7.39, 29.24], [3.02, 5.48, 28.26], [3.67, 8.92, 28.14], [3.77, 6.8, 26.1], [7.09, 4.79, 45.08], [8.29, 6.18, 43.15], [7.71, 2.83, 43.26], [5.66, 3.14, 42.17], [6.34, 6.62, 42.04], [6.98, 4.66, 40.93], [3.7, 3.56, 40.98], [7.67, 2.77, 38.89], [8.33, 6.22, 38.89], [8.99, 4.31, 36.8], [5.67, 3.16, 36.8], [7.66, 8.14, 35.67], [7.0, 4.69, 35.67], [5.01, 5.07, 34.54], [8.33, 6.22, 34.54], [5.67, 3.16, 32.46], [8.99, 4.31, 32.46], [6.99, 4.71, 30.43], [6.31, 1.21, 30.39], [8.33, 6.2, 29.24], [5.02, 5.07, 29.2], [5.72, 3.15, 28.23], [6.32, 6.62, 28.16], [7.74, 7.45, 25.99], [1.78, 9.39, 45.08], [2.98, 10.78, 43.15], [2.4, 7.43, 43.26], [0.34, 7.74, 42.17], [1.03, 11.22, 42.04], [1.66, 9.27, 40.93], [7.69, 8.17, 40.98], [2.35, 7.37, 38.89], [3.02, 10.82, 38.89], [3.68, 8.91, 36.8], [0.36, 7.76, 36.8], [2.35, 12.74, 35.67], [1.69, 9.29, 35.67], [8.99, 9.67, 34.54], [3.02, 10.82, 34.54], [0.36, 7.76, 32.46], [3.68, 8.91, 32.46], [1.69, 9.3, 30.41], [1.01, 5.84, 30.39], [3.01, 10.82, 29.26], [9.0, 9.66, 29.24], [0.32, 7.75, 28.2], [1.04, 11.22, 28.2], [3.65, 10.75, 25.91], [8.42, 11.69, 45.08], [0.32, 13.08, 43.15], [9.04, 9.73, 43.26], [6.99, 10.04, 42.17], [7.67, 13.52, 42.04], [8.3, 11.57, 40.93], [5.03, 10.47, 40.98], [8.99, 9.67, 38.89], [0.36, 13.13, 38.89], [1.02, 11.21, 36.8], [7.0, 10.06, 36.8], [8.99, 15.04, 35.67], [8.33, 11.59, 35.67], [6.34, 11.97, 34.54], [0.36, 13.13, 34.54], [7.0, 10.06, 32.46], [1.02, 11.21, 32.46], [8.34, 11.58, 30.42], [7.65, 8.15, 30.38], [0.39, 13.16, 29.26], [6.34, 11.95, 29.28], [7.05, 10.09, 28.12], [7.67, 13.46, 28.19], [8.58, 11.7, 26.33]], "largest_force_eV_per_A": 0.044}, "notes_on_the_results": {"warnings": ["Alone, the slab of RbDyO₂ has states deep in its gap, as a face that isn't fully reconstructed does. Its bare levels, the dipole and the work may therefore be far from a real surface's, and so may the line-up where the crystals hardly bond.", "The joined cell has next to no gap in r²SCAN, so the offsets depend on how the states there are filled.", "The joined cell has rearranged, moving an atom of Rb in RbDyO₂ by 2.9 Å, and another search could end elsewhere.", "The crystals have begun to react or mix, and the values include that. These atoms have lost at least half of their shortest bonds to their own crystal, and are bonded to the other: 1 O of Te₄O₉ (from Te to Rb).", "Alone, the slab of RbDyO₂ has rearranged, moving an atom of Rb by 3.4 Å, much as in the joined cell. Its bare levels are that slab's, and the work is measured against it."]}, "run_times": ["structure search with the learned potential PET-MAD and D3 (376 atoms): 1,245 s on 16 vCPUs (Intel Xeon).", "r²SCAN+rVV10 potentials and edges of a bulk crystal in our DFT code, 2 runs (4 to 26 atoms): 6 to 13 s each on 16 vCPUs (AMD EPYC).", "HSE06 band edges of a bulk crystal in our DFT code (26 atoms): 14 s on 60 vCPUs (Intel Xeon).", "HSE06 band edges of a bulk crystal in our DFT code (4 atoms): 16 s on 16 vCPUs (AMD EPYC).", "r²SCAN+rVV10 relaxation of a slab in our DFT code (376 atoms): 4,218 s on 60 vCPUs (Intel Xeon).", "r²SCAN+rVV10 relaxation of a slab in our DFT code, 2 runs (208 to 376 atoms): 258 to 4,094 s each on 16 vCPUs (AMD EPYC, Intel Xeon).", "r²SCAN+rVV10 single point of a slab in our DFT code, 3 runs (168 to 376 atoms): 146 to 1,160 s each on 16 vCPUs (Intel Xeon).", "r²SCAN+rVV10 relaxation of a slab in our DFT code (168 atoms): 928 s on 16 vCPUs (Intel Xeon)."]}